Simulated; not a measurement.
{"formula": "CaGa4S7", "space_group": "Pmn2_1", "property": "Bader charges", "method": {"name": "r²SCAN, with Bader's analysis of the density", "program": "our DFT code", "known_error": "In our tests on over 100 crystals, our DFT code's and VASP's mean charges of an element differed by 0.01 e in the median, and by about 0.3 e at most, in perchlorates, where our DFT code's match a calculation with all the electrons."}, "notes": ["A Bader charge is not an oxidation state: in a salt it's usually smaller, and in an alloy it also counts how the atoms share the space.", "Our own script averages the atoms' charges, and gives any maximum of the density on a bond between two like atoms of a non-metal or metalloid to those atoms.", "The remaining notes are on the crystal's structure and ground state.", "The gap in r²SCAN is typically 20 to 30% too narrow, by our tests."], "caution": "The crystal's structure or ground state is in some doubt; see the notes after the results.", "structure": {"cell": {"a": 15.045, "b": 6.263, "c": 6.08}, "sites": [["Ca", "2a", 0, 0.0804, 0], ["Ga", "4b", 0.1208, 0.6514, 0.2266], ["Ga", "4b", 0.2508, 0.1665, 0.2379], ["S", "2a", 0, 0.8195, 0.3668], ["S", "4b", 0.1167, 0.3032, 0.3202], ["S", "4b", 0.1158, 0.7248, -0.1399], ["S", "4b", 0.2511, 0.187, -0.1459]], "relaxed_in": "r²SCAN", "starting_structure": "a guess, made by putting other elements into a known structure and scaling its cell"}, "values": {"mean_charges_e": {"Ca": 1.59, "Ga": 1.31, "S": -0.98}, "mean_basin_volumes_Å3": {"Ca": 16.3, "Ga": 12.4, "S": 30.7}}, "ground_state": {"method": "r²SCAN", "program": "our DFT code", "energy_above_hull_meV_per_atom": 50, "magnetic_order": "none"}, "notes_on_the_results": {"notes": ["The remaining notes are on the crystal's structure and ground state.", "The crystal's relaxation moved far from the starting structure."]}, "run_times": {"this_property": ["Our DFT code, r²SCAN single point with Bader charges (24 atoms, 72 k-points): 37 s on 16 vCPUs (Intel Xeon)."]}}